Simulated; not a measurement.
{"series": "Adsorption of AlCl3 on F-ended (0001) faces of semiconductors", "what_changes": "the compound", "about": "These values are gathered from the members' own records, and the series may have further members that aren't given here. A pair of members is compared in the methods that have both. The methods disagree on it if two put it in opposite orders, each by more than any stated margin, and it's otherwise too close to tell if one is within that margin. Signs are counted likewise. A percentage is null where the mean size is within the margin. Agreement between methods doesn't show that they're right.", "quantities": [{"quantity": "adsorption energy, in eV", "methods_and_checks": ["Plane-wave PAW DFT, with one adsorbate in a periodic slab's cell. A learned potential proposed the poses, r²SCAN+rVV10 relaxed the best, and the other functionals took its lowest structure, which they relaxed again on metals and left as it was elsewhere, so another form may be lower in them. Each value is for the lowest structure found in which the adsorbate stays whole, counted from the clean slab and the free adsorbate, and is negative for binding. A member that reacted in every start, or in effect in its lowest structure, is missing. Reactions weren't searched for and no barrier was calculated, so a member with no remark on a lower product may be only metastable too. Members can also differ in their cell, as each one's coverage shows, and unlike surfaces in their slab's thickness and in how fully they're ended."], "members": [{"member": "AlN(0001), with three F for every four top Al atoms", "note": "1.0 per nm²; Cl bonded to the surface's Al at 2.21 Å, with 1 Al–Cl bond much stretched, with 7 Al–F bonds of the slab opened; counted from the monomer, though its vapour can be largely dimers; the search also met a lower product of a reaction, at -3.96 eV in r²SCAN+rVV10; its class is unchecked against measurements; its own record has a doubt", "r²SCAN+rVV10": -3.79, "rev-vdW-DF2": -3.2, "RPBE-D3": -3.12, "HSE06-D3": -3.94, "ωB97M-V": -3.66}, {"member": "GaN(0001), with three F for every four top Ga atoms", "note": "1.0 per nm²; Al bonded to the surface's F at 1.72 Å, with 6 Ga–F bonds of the slab opened; counted from the monomer, though its vapour can be largely dimers; the search also met a lower product of a reaction, at -3.83 eV in r²SCAN+rVV10; its class is unchecked against measurements", "r²SCAN+rVV10": -3.06, "rev-vdW-DF2": -2.59, "RPBE-D3": -2.53, "HSE06-D3": -3.25, "ωB97M-V": -3.0}, {"member": "fluorinated wurtzite ZnO(0001), with 5.6 bridging F per nm²", "note": "0.9 per nm²; Al bonded to the surface's F at 1.73 Å, with 1 Al–Cl bond much stretched, with 4 Zn–F bonds of the slab opened; counted from the monomer, though its vapour can be largely dimers; the search also met a lower product of a reaction, at -4.18 eV in r²SCAN+rVV10; its class is unchecked against measurements; its own record has a doubt", "r²SCAN+rVV10": -3.68, "rev-vdW-DF2": -3.25, "RPBE-D3": -3.21, "HSE06-D3": -3.8, "ωB97M-V": -3.62}], "agreement": {"margin": 0.05, "all methods": {"on_each_member's_sign": {"agree": 3, "disagree": 0}, "on_each_pair's_order": {"agree": 2, "disagree": 1}}, "rev-vdW-DF2 against r²SCAN+rVV10": {"on_each_member's_sign": {"agree": 3, "disagree": 0}, "on_each_pair's_order": {"agree": 2, "disagree": 0, "too_close_to_tell": 1}, "mean_difference": 0.497, "mean_absolute_difference_as_percent_of_the_mean_size": 14.2, "mean_absolute_difference_in_changes_between_members_as_percent_of_their_mean_size": 21.9}, "RPBE-D3 against r²SCAN+rVV10": {"on_each_member's_sign": {"agree": 3, "disagree": 0}, "on_each_pair's_order": {"agree": 2, "disagree": 1}, "mean_difference": 0.557, "mean_absolute_difference_as_percent_of_the_mean_size": 15.9, "mean_absolute_difference_in_changes_between_members_as_percent_of_their_mean_size": 27.4}, "HSE06-D3 against r²SCAN+rVV10": {"on_each_member's_sign": {"agree": 3, "disagree": 0}, "on_each_pair's_order": {"agree": 3, "disagree": 0}, "mean_difference": -0.153, "mean_absolute_difference_as_percent_of_the_mean_size": 4.4, "mean_absolute_difference_in_changes_between_members_as_percent_of_their_mean_size": 9.6}, "ωB97M-V against r²SCAN+rVV10": {"on_each_member's_sign": {"agree": 3, "disagree": 0}, "on_each_pair's_order": {"agree": 2, "disagree": 0, "too_close_to_tell": 1}, "mean_difference": 0.0833, "mean_absolute_difference_as_percent_of_the_mean_size": 2.4, "mean_absolute_difference_in_changes_between_members_as_percent_of_their_mean_size": 9.6}}}]}